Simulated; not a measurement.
{"material": "Pn-3m SiC₂N₄(110) on Pm-3m K₃AuO(110)", "family": "junctions of semiconductors and insulators", "design": {"substrate": "K3AuO", "film": "SiC2N4", "fit": 1}, "method": "One abrupt interface between two stoichiometric slabs in vacuum, at 0 K, with the film strained to the substrate. Indices are on the axes of each space group's standard setting. Each crystal was relaxed beforehand in r²SCAN+rVV10 in VASP. The learned potential PET-MAD ranked its faces and endings, and with D3 chose the arrangement, and but for magnetic metals and some other magnets set the film's thinning and inner displacements and each slab's far face, which DFT holds as they are. r²SCAN+rVV10 in our DFT code (PAW, 480 eV, dipole correction) relaxed up to 6 Å on each side of the interface, and the same atoms of each slab alone, for up to three pairs of endings. The values are those of the pair with the highest work of separation less the cost of its two cuts, which is the potential's less what the bare slabs gain in DFT. That pair's bare substrate is then looked up in a table, made once beforehand, of the slabs that this library's calculations relaxed for the same cut of that face. The lowest in the same cell and on the same k-mesh is taken, unless one on another mesh, or in a smaller cell that tiles this one, is clearly lower. Any with more paired anions is passed over. Here that gives none that is over 0.05 J/m² lower than the search's own. The bare film is the search's own, and may not be its lowest. The film is then joined to the relaxed bare substrate again, as it is wherever under 0.5 J/m² of work is left. On that build the new cell ends 1.03 J/m² below the first, so it's reported, and its positions from the learned potential are that placing's. The single points of both bare slabs are then that build's too, as are the bulk runs that line the slabs up. HSE06's edges are from an earlier build, and keep the places that they have there against the middle of r²SCAN+rVV10's gap. Band edges are those of the unstrained bulk crystals in HSE06, plus any spin–orbit shift, lined up by the atoms' potentials in each slab's middle, and followed to the interface along any field there. The spin–orbit shifts of K₃AuO are from r²SCAN in VASP.", "check_against_measurements": {"summary": "The valence offsets were compared with published measurements on 103 pairs, whatever face was measured, and the conduction offsets on 40, many of them derived from measured gaps. They were 0.91 and 0.93 eV off (root mean square). Half of the valence offsets were within 0.38 eV, but 19 missed by over 1 eV, and the worst by 3.9 eV. Sorted afterwards, those with a face that is said to be made neutral by a partly filled plane, or with a warning of a field, did no better than predicting no change, and those with a gap of over 6 eV were about 1.2 eV off. The work and the dipole are unchecked. About a fifth of the library was added after this comparison: most of its magnets, ordered alloys and semimetals, every crystal of over 24 atoms, and those with Pr, Nd or a noble gas.", "properties": {"valence offset": {"bar": "missed, with a mean error in a change of 0.92 eV, against a bar of 0.35 and 1.76 for predicting no change", "least_change_taken_as_resolved": "0.95 eV"}, "conduction offset": {"bar": "missed, with a mean error in a change of 0.70 eV, against a bar of 0.35 and 1.42 for predicting no change", "least_change_taken_as_resolved": "0.95 eV"}}}, "warnings": ["Nothing tests how far the two crystals would react in time, or whether this interface could be grown. Other faces, endings or oxygen contents can give very different values."], "caution": "Some of these results are doubtful; see the notes after them.", "substrate": {"formula": "K3AuO", "space_group": "Pm-3m", "lattice_lengths_A": [5.185, 5.185, 5.185], "face": "(110)", "cells_in_the_ending": 1, "outer_planes_before_relaxing": "K, KAuO at 1.8 Å (the cut goes through a plane of K₂, and leaves it partly filled, with K)", "on_the_relaxed_bare_face": "each element's outermost atom lies at a depth of 0.0 Å for K, 1.3 Å for O and 1.6 Å for Au", "hse06_gap_eV": 1.41, "r2scan_rvv10_gap_without_spin_orbit_coupling_eV": 0.65, "spin_orbit_coupling_included": true, "bare_ionisation_energy_eV": 2.36, "bare_electron_affinity_eV": 0.95}, "film": {"formula": "SiC2N4", "space_group": "Pn-3m", "lattice_lengths_A": [6.639, 6.639, 6.639], "face": "(110)", "cells_in_the_ending": 1, "outer_planes_before_relaxing": "N, C at 1.0 Å, N at 2.0 Å (the cut goes through a plane of N₂, and leaves it partly filled, with N)", "on_the_relaxed_bare_face": "each element's outermost atom lies at a depth of 0.0 Å for N, 0.2 Å for C and 1.2 Å for Si", "note": "The lattice lengths are the unstrained crystal's, and the bare levels the strained film's.", "hse06_gap_eV": 5.56, "r2scan_rvv10_gap_without_spin_orbit_coupling_eV": 4.79, "spin_orbit_coupling_included": false, "bare_ionisation_energy_eV": null, "bare_electron_affinity_eV": null}, "fit": "2 cells of SiC₂N₄(110) on 3 of K₃AuO(110), with [1-10] along [1-11], in 114.1 Å² and 202 atoms; the film is strained by −4.3% and −4.3% in the plane and +5.5% along its normal", "values": {"valence_offset_eV": null, "conduction_offset_eV": null, "work_of_separation_J_per_m2": null, "shortest_distance_across_A": 1.3, "interface_dipole_eV": null, "alignment": null}, "standard_errors": {}, "definitions": {"valence_offset_eV": "The film's valence edge less the substrate's.", "conduction_offset_eV": "The film's conduction edge less the substrate's.", "work_of_separation_J_per_m2": "The energy to part the interface into two relaxed slabs, with the film still strained.", "shortest_distance_across_A": "The shortest distance between an atom of the substrate and one of the film.", "interface_dipole_eV": "How far joining raises the film's levels against the substrate's, from where a common vacuum level puts them."}, "search": ["K₃AuO ends, before relaxing and in one cell of its face, in K, KAuO at 1.8 Å (the cut goes through a plane of K₂, and leaves it partly filled, with K)", "SiC₂N₄ ends, before relaxing and in one cell of its face, in N, C at 1.0 Å, N at 2.0 Å (the cut goes through a plane of N₂, and leaves it partly filled, with N)"], "other_endings": [], "bonding": "shortest distance across 1.30 Å (C–O, the film's atom first); contacts within 1.17 times their covalent radii and 0.7 Å of both atoms' shortest: C–O 0.9 per nm² at 1.30 Å, N–K 6.1 per nm² at 2.73–3.18 Å, C–K 1.8 per nm² at 3.06–3.19 Å, Si–K 1.8 per nm² at 3.53–3.61 Å", "structure": {"cell_A": [[5.185, 7.333, 0.0], [-10.371, 7.333, 0.0], [0.0, 0.0, 56.0]], "symbols": "K K Au O K K K Au O K K K Au O K K K Au O K K K Au O K K K Au O K K K Au O K K K Au O K K K Au O K K K Au O K K K Au O K K K Au O K K K Au O K K K Au O K K K Au O K K K Au O K K K Au O K K K Au O K N C N Si Si C C N N N N N N C C N N Si Si C C N N N N N N C C N N Si Si C C N N N N N N C C N N Si Si C C N N N N N C N N C N Si Si C C N N N N N N C C N N Si Si C C N N N N N N C C N N Si Si C C N N N N N N C C N N Si Si C C N N N N N C N", "substrate_atoms": 90, "positions_from_the_learned_potential_A": [[-2.6, 9.4, 6.93], [-5.18, 6.96, 8.29], [-5.19, 10.75, 8.57], [-2.6, 7.41, 8.32], [-2.6, 12.68, 9.98], [-2.59, 8.98, 10.37], [-5.19, 11.0, 12.0], [-5.19, 7.33, 12.0], [-2.59, 11.0, 12.0], [-2.59, 9.17, 13.83], [-2.59, 12.83, 13.83], [-5.19, 7.33, 15.67], [-5.19, 11.0, 15.67], [-2.59, 7.33, 15.67], [-2.59, 12.83, 17.5], [-2.59, 9.17, 17.5], [-5.19, 11.0, 19.33], [-5.19, 7.33, 19.33], [-2.59, 11.0, 19.33], [-2.59, 9.17, 21.17], [-2.59, 12.83, 21.17], [-5.18, 7.34, 22.97], [-5.19, 10.92, 22.96], [-2.59, 7.35, 23.01], [-2.6, 12.62, 24.6], [-2.59, 9.03, 25.02], [-5.18, 10.62, 26.77], [-5.18, 7.07, 26.41], [-2.59, 11.12, 26.67], [-7.77, 5.78, 28.02], [-7.78, 9.4, 6.93], [-5.18, 14.29, 8.29], [-0.0, 3.42, 8.57], [-7.78, 7.41, 8.32], [2.59, 5.34, 9.98], [-7.78, 8.98, 10.37], [-0.0, 3.67, 12.0], [0.0, 0.0, 12.0], [2.59, 3.67, 12.0], [-7.78, 9.17, 13.83], [2.59, 5.5, 13.83], [0.0, 0.0, 15.67], [-0.0, 3.67, 15.67], [-7.78, 7.33, 15.67], [2.59, 5.5, 17.5], [-7.78, 9.17, 17.5], [-0.0, 3.67, 19.33], [0.0, 0.0, 19.33], [2.59, 3.67, 19.33], [-7.78, 9.17, 21.17], [2.59, 5.5, 21.17], [0.0, 0.02, 22.97], [-0.0, 3.59, 22.97], [-7.78, 7.35, 23.01], [2.6, 5.29, 24.6], [-7.77, 9.02, 25.02], [0.0, 3.29, 26.75], [-5.18, 14.42, 26.4], [2.6, 3.78, 26.67], [2.6, 5.78, 28.02], [-2.6, 2.06, 6.93], [0.0, 6.96, 8.29], [-0.0, 10.75, 8.57], [2.59, 7.41, 8.32], [-2.6, 5.34, 9.98], [2.59, 8.98, 10.37], [-5.19, 3.67, 12.0], [-0.0, 7.33, 12.0], [-2.59, 3.67, 12.0], [2.59, 9.17, 13.83], [-2.59, 5.5, 13.83], [-0.0, 7.33, 15.67], [-0.0, 11.0, 15.67], [2.59, 7.33, 15.67], [-2.59, 5.5, 17.5], [2.59, 9.17, 17.5], [-0.0, 11.0, 19.33], [-0.0, 7.33, 19.33], [-2.59, 3.67, 19.33], [2.59, 9.17, 21.17], [-2.59, 5.5, 21.17], [0.0, 7.34, 22.97], [-0.0, 10.92, 22.96], [2.6, 7.35, 23.01], [-2.6, 5.29, 24.61], [2.6, 9.02, 25.03], [0.0, 10.62, 26.76], [0.0, 7.08, 26.41], [-2.59, 3.78, 26.67], [-2.59, 5.77, 28.02], [-5.54, 12.25, 49.07], [-6.07, 12.24, 48.03], [-6.68, 12.14, 46.93], [3.21, 5.35, 45.51], [-6.99, 7.13, 44.3], [-1.82, 11.9, 45.21], [-4.73, 8.45, 44.77], [-6.75, 5.78, 45.19], [-1.99, 10.74, 45.28], [-5.89, 8.34, 44.31], [-3.65, 8.65, 45.15], [-8.38, 7.32, 43.48], [-6.25, 12.03, 44.24], [-8.95, 8.05, 42.65], [-6.27, 12.02, 43.03], [0.84, 1.34, 41.83], [-6.31, 12.02, 41.83], [0.02, 1.98, 40.51], [-5.48, 11.38, 40.51], [-5.32, 8.52, 40.54], [-2.73, 12.19, 40.48], [-5.35, 9.71, 40.55], [-5.29, 7.32, 40.53], [-3.89, 11.88, 40.48], [-6.76, 5.14, 40.48], [-6.32, 11.99, 39.18], [0.87, 1.36, 39.18], [-6.62, 12.17, 38.03], [-9.2, 8.53, 38.03], [3.44, 5.0, 36.88], [-8.9, 8.35, 36.87], [2.61, 5.64, 35.55], [-8.07, 7.72, 35.56], [-2.73, 12.18, 35.58], [-5.32, 8.52, 35.53], [-7.94, 6.05, 35.59], [-2.7, 10.99, 35.58], [-6.48, 8.21, 35.53], [-4.16, 8.81, 35.53], [-8.9, 8.24, 34.2], [3.43, 5.15, 34.16], [-9.32, 8.48, 33.1], [-6.76, 11.66, 33.3], [0.62, 1.38, 32.0], [-6.56, 10.84, 32.44], [-0.13, 2.06, 30.66], [-5.99, 10.21, 30.99], [-5.76, 7.42, 30.77], [-3.49, 11.4, 30.93], [-5.78, 8.54, 31.21], [-5.7, 6.29, 30.34], [-4.54, 10.94, 30.55], [-2.46, 11.9, 31.3], [1.03, 2.26, 29.42], [-8.22, 10.03, 29.6], [-7.1, 10.49, 29.72], [-0.36, 8.58, 49.07], [-0.89, 8.57, 48.03], [-1.5, 8.48, 46.93], [-1.98, 9.02, 45.51], [-1.8, 3.47, 44.3], [3.37, 8.24, 45.21], [0.45, 4.78, 44.77], [-1.56, 2.12, 45.19], [3.2, 7.07, 45.28], [-0.71, 4.67, 44.31], [1.54, 4.98, 45.15], [-3.2, 3.66, 43.48], [-1.06, 8.37, 44.24], [-3.76, 4.38, 42.65], [-1.09, 8.36, 43.03], [-4.34, 5.0, 41.83], [-1.13, 8.35, 41.83], [-5.17, 5.64, 40.51], [-0.29, 7.72, 40.51], [-0.14, 4.85, 40.54], [2.45, 8.52, 40.48], [-0.16, 6.05, 40.55], [-0.11, 3.65, 40.53], [1.3, 8.21, 40.48], [-1.57, 1.48, 40.48], [-1.13, 8.32, 39.18], [-4.32, 5.03, 39.18], [-1.43, 8.5, 38.03], [-4.01, 4.86, 38.03], [-1.75, 8.67, 36.88], [-3.72, 4.69, 36.87], [-2.57, 9.31, 35.55], [-2.88, 4.05, 35.56], [2.46, 8.52, 35.58], [-0.14, 4.86, 35.53], [-2.76, 2.38, 35.59], [2.49, 7.32, 35.58], [-1.29, 4.54, 35.53], [1.02, 5.14, 35.53], [-3.67, 4.6, 34.18], [-1.76, 8.82, 34.17], [-4.39, 4.49, 33.22], [-0.93, 8.4, 33.41], [-5.11, 4.4, 32.27], [-0.06, 8.01, 32.66], [-6.01, 4.73, 30.89], [0.25, 7.41, 31.11], [-0.62, 4.75, 30.97], [2.88, 7.79, 30.55], [-0.55, 5.95, 30.87], [-0.8, 3.56, 31.09], [1.92, 7.17, 30.95], [-1.34, 1.02, 30.1], [-0.4, 10.93, 29.69], [-0.34, 9.72, 29.84], [-0.3, 8.52, 29.93]], "relaxed_positions_A": [[-2.6, 9.4, 6.93], [-5.18, 6.96, 8.29], [-5.19, 10.75, 8.57], [-2.6, 7.41, 8.32], [-2.6, 12.68, 9.98], [-2.59, 8.98, 10.37], [-5.19, 11.0, 12.0], [-5.19, 7.33, 12.0], [-2.59, 11.0, 12.0], [-2.59, 9.17, 13.83], [-2.59, 12.83, 13.83], [-5.19, 7.33, 15.67], [-5.19, 11.0, 15.67], [-2.59, 7.33, 15.67], [-2.59, 12.83, 17.5], [-2.59, 9.17, 17.5], [-5.19, 11.0, 19.33], [-5.19, 7.33, 19.33], [-2.59, 11.0, 19.33], [-2.59, 9.17, 21.17], [-2.59, 12.83, 21.17], [-5.23, 7.36, 23.01], [-5.32, 10.93, 23.02], [-2.65, 7.36, 23.03], [-2.66, 12.59, 24.62], [-2.65, 9.04, 25.07], [-5.02, 10.59, 27.23], [-5.26, 7.22, 26.42], [-2.66, 11.22, 26.73], [-7.93, 6.02, 28.08], [-7.78, 9.4, 6.93], [-5.18, 14.29, 8.29], [-0.0, 3.42, 8.57], [-7.78, 7.41, 8.32], [2.59, 5.34, 9.98], [-7.78, 8.98, 10.37], [0.0, 3.67, 12.0], [0.0, 0.0, 12.0], [2.59, 3.67, 12.0], [-7.78, 9.17, 13.83], [2.59, 5.5, 13.83], [0.0, 0.0, 15.67], [0.0, 3.67, 15.67], [-7.78, 7.33, 15.67], [2.59, 5.5, 17.5], [-7.78, 9.17, 17.5], [0.0, 3.67, 19.33], [0.0, 0.0, 19.33], [2.59, 3.67, 19.33], [-7.78, 9.17, 21.17], [2.59, 5.5, 21.17], [-0.07, 0.0, 22.95], [-0.01, 3.57, 23.06], [-7.84, 7.35, 23.03], [2.49, 5.35, 24.67], [-7.87, 8.91, 25.01], [-0.44, 3.09, 26.85], [-5.4, 14.26, 26.26], [2.32, 3.35, 27.18], [2.59, 5.89, 28.25], [-2.6, 2.06, 6.93], [0.0, 6.96, 8.29], [-0.0, 10.75, 8.57], [2.59, 7.41, 8.32], [-2.6, 5.34, 9.98], [2.59, 8.98, 10.37], [-5.19, 3.67, 12.0], [0.0, 7.33, 12.0], [-2.59, 3.67, 12.0], [2.59, 9.17, 13.83], [-2.59, 5.5, 13.83], [0.0, 7.33, 15.67], [0.0, 11.0, 15.67], [2.59, 7.33, 15.67], [-2.59, 5.5, 17.5], [2.59, 9.17, 17.5], [0.0, 11.0, 19.33], [0.0, 7.33, 19.33], [-2.59, 3.67, 19.33], [2.59, 9.17, 21.17], [-2.59, 5.5, 21.17], [-0.08, 7.32, 22.99], [-0.04, 10.92, 22.92], [2.51, 7.28, 23.05], [-2.74, 5.35, 24.73], [2.31, 9.02, 25.02], [-0.18, 10.61, 27.03], [-0.06, 6.87, 26.45], [-2.84, 3.76, 26.71], [-2.86, 5.59, 28.37], [-5.35, 12.24, 48.75], [-5.87, 12.23, 47.71], [-6.49, 12.13, 46.62], [3.41, 5.34, 45.19], [-6.79, 7.12, 43.98], [-1.62, 11.9, 44.9], [-4.54, 8.44, 44.45], [-6.55, 5.77, 44.87], [-1.79, 10.73, 44.96], [-5.69, 8.33, 44.0], [-3.45, 8.64, 44.83], [-8.18, 7.31, 43.16], [-6.05, 12.03, 43.92], [-8.75, 8.04, 42.33], [-6.08, 12.02, 42.71], [1.04, 1.33, 41.51], [-6.11, 12.01, 41.51], [0.22, 1.97, 40.19], [-5.28, 11.38, 40.19], [-5.12, 8.51, 40.22], [-2.53, 12.18, 40.16], [-5.15, 9.7, 40.23], [-5.09, 7.31, 40.21], [-3.69, 11.87, 40.16], [-6.56, 5.14, 40.16], [-6.12, 11.98, 38.86], [1.07, 1.35, 38.87], [-6.42, 12.16, 37.71], [-9.0, 8.52, 37.71], [3.64, 5.0, 36.56], [-8.7, 8.35, 36.56], [2.81, 5.64, 35.24], [-7.87, 7.71, 35.24], [-2.53, 12.17, 35.26], [-5.13, 8.51, 35.21], [-7.74, 6.04, 35.28], [-2.5, 10.98, 35.26], [-6.28, 8.2, 35.21], [-3.96, 8.8, 35.21], [-8.7, 8.23, 33.88], [3.62, 5.13, 33.85], [-8.86, 8.35, 32.69], [-6.77, 11.63, 32.96], [1.34, 1.12, 31.5], [-6.76, 10.8, 32.09], [0.54, 1.95, 30.23], [-6.23, 10.36, 30.53], [-5.76, 7.52, 30.46], [-3.65, 11.58, 30.71], [-5.8, 8.69, 30.66], [-5.64, 6.32, 30.22], [-4.71, 11.16, 30.34], [-2.6, 12.1, 31.04], [1.31, 2.08, 28.78], [-8.08, 10.26, 28.41], [-7.14, 10.76, 29.24], [-0.16, 8.57, 48.75], [-0.69, 8.56, 47.71], [-1.3, 8.47, 46.62], [-1.78, 9.01, 45.19], [-1.6, 3.46, 43.98], [3.57, 8.23, 44.9], [0.65, 4.78, 44.45], [-1.37, 2.11, 44.87], [3.4, 7.07, 44.96], [-0.51, 4.67, 44.0], [1.74, 4.97, 44.83], [-3.0, 3.65, 43.16], [-0.86, 8.36, 43.92], [-3.57, 4.38, 42.33], [-0.89, 8.35, 42.71], [-4.14, 5.0, 41.51], [-0.93, 8.35, 41.51], [-4.97, 5.64, 40.19], [-0.09, 7.71, 40.19], [0.06, 4.84, 40.22], [2.65, 8.51, 40.16], [0.04, 6.04, 40.23], [0.09, 3.64, 40.21], [1.5, 8.2, 40.16], [-1.37, 1.47, 40.16], [-0.94, 8.31, 38.86], [-4.12, 5.02, 38.87], [-1.24, 8.49, 37.71], [-3.82, 4.86, 37.71], [-1.55, 8.66, 36.56], [-3.52, 4.68, 36.56], [-2.38, 9.3, 35.24], [-2.69, 4.04, 35.24], [2.66, 8.51, 35.26], [0.06, 4.85, 35.21], [-2.56, 2.37, 35.28], [2.69, 7.31, 35.26], [-1.09, 4.53, 35.21], [1.22, 5.14, 35.21], [-3.49, 4.57, 33.85], [-1.55, 8.79, 33.86], [-4.51, 4.68, 33.21], [-0.7, 8.2, 33.25], [-5.53, 4.82, 32.58], [0.16, 7.61, 32.63], [-6.11, 4.89, 30.99], [0.54, 7.33, 31.0], [0.01, 4.66, 30.69], [3.23, 7.93, 30.44], [-0.09, 5.85, 30.46], [0.02, 3.47, 30.89], [2.22, 7.34, 30.77], [-0.94, 1.07, 30.02], [-0.22, 10.98, 30.05], [-0.21, 9.76, 30.11], [-0.2, 8.55, 30.05]], "largest_force_eV_per_A": 0.039}, "notes_on_the_results": {"warnings": ["K₃AuO's bare levels, and so the dipole, are those of its partly filled plane, and may be far from a real surface's. So may the line-up, where the crystals hardly bond.", "The slab of SiC₂N₄ carries a field. The values are less sure for that.", "Alone, the slab of SiC₂N₄ has states deep in its gap, as a face that isn't fully reconstructed does. Its bare levels, the dipole and the work may therefore be far from a real surface's, and so may the line-up where the crystals hardly bond.", "The joined cell has rearranged, moving an atom of N in SiC₂N₄ by 4.0 Å, and another search could end elsewhere.", "Alone, the slab of SiC₂N₄ has rearranged, moving an atom of N by 3.5 Å. Its bare levels are that slab's, and the work is measured against it.", "In the joined cell, through much of the slab of SiC₂N₄, some distances between neighbours have changed by about 0.5 Å beyond any strain, so it may no longer have the structure that is named.", "The comparison with measurements had each search's own bare slabs and joined cell, so it doesn't test a work that is found this way."], "why_null": "Values of bare_ionisation_energy_eV, bare_electron_affinity_eV, valence_offset_eV, conduction_offset_eV, work_of_separation_J_per_m2, interface_dipole_eV and alignment that aren't known to be sound are left out."}, "run_times": ["structure search with the learned potential PET-MAD and D3 (202 atoms): 825 s on 16 vCPUs (AMD EPYC).", "r²SCAN+rVV10 potentials and edges of a bulk crystal in our DFT code, 2 runs (5 to 14 atoms): 5 s each on 16 vCPUs (AMD EPYC).", "HSE06 band edges of a bulk crystal in our DFT code, 2 runs (5 to 14 atoms): 5 to 7 s each on 16 vCPUs (AMD EPYC).", "r²SCAN+rVV10 relaxation of a slab in our DFT code, 5 runs (90 to 202 atoms): 92 to 3,656 s each on 16 vCPUs (AMD EPYC, Intel Xeon).", "r²SCAN+rVV10 single point of a slab in our DFT code, 3 runs (90 to 202 atoms): 47 to 326 s each on 16 vCPUs (AMD EPYC).", "r²SCAN+rVV10 single point of a slab in our DFT code, 2 runs (202 atoms): 226 to 569 s each on 32 vCPUs (Intel Xeon).", "r²SCAN+rVV10 single point of a slab in our DFT code (90 atoms): 308 s on 16 vCPUs (Intel Xeon).", "r²SCAN+rVV10 single point of a slab in our DFT code (112 atoms): 307 s on 8 vCPUs (Intel Xeon).", "potentials and band edges of a bulk crystal in our DFT code, in r²SCAN+rVV10, 2 runs (5 to 14 atoms): 3 to 4 s each on 16 vCPUs (AMD EPYC).", "search of a film's placings with the learned potential PET-MAD and D3 (202 atoms): 55 s on 16 vCPUs (AMD EPYC).", "r²SCAN+rVV10 relaxation of a slab in our DFT code (202 atoms): 566 s on 32 vCPUs (AMD EPYC).", "HSE06 band edges of K₃AuO, at listed points and over the zone, in our DFT code (5 atoms): 10 s on 16 vCPUs (AMD EPYC).", "HSE06 band edges of SiC₂N₄, at listed points and over the zone, in our DFT code (14 atoms): 13 s on 16 vCPUs (AMD EPYC)."]}